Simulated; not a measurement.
{"subject": "Segregation of F to the Σ5 (001) twist boundary of Mo (bcc)", "series": ["Guests at the Σ5 (001) twist boundary of Mo (bcc), in which the guest changes", "F at the grain boundaries of Mo (bcc), in which the boundary changes", "F at the Σ5 (001) twist boundary of bcc metals, in which the host changes"], "method": "Plane-wave PAW r²SCAN, at a cutoff of 570 eV, with no spin–orbit coupling, zero-point energy or entropy. The periodic cell has 164 sites and one guest for every 0.99 nm² of the boundary, 10.0 Å from its images. Its size is fixed, and its second boundary, whose atoms are held, is 13.1 Å away. The learned potential PET-MAD proposed forms at the boundary from 76 starts. r²SCAN relaxed 8 of those forms, mostly the likeliest to be lowest. The perfect crystal, in a cell of 128 sites, was searched likewise. The starts had the guest both on sites and in holes, and an atom that it replaces goes to the perfect crystal. The boundary has more symmetry than the whole cell, so some of the forms that were relaxed may be near copies. Only the lowest of any that match is listed. A guest beside a vacancy wasn't tried, and a large one may lie lower there. Relaxations ran to 0.015 eV/Å, looser than the program's default, on 4 k-points with a Gaussian smearing of 0.25 eV. Each energy is a single point on 22 k-points, at a smearing of 0.15 eV, with a search for lower electronic states, extrapolated to no smearing. In those the program solves a few k-points and interpolates to the rest, which isn't its default, and the search's trials take a coarser mesh. The other cells' meshes are about as dense. The other methods are such single points on r²SCAN's lowest structures, scaled to their own volume of Mo: PBEsol (510 eV, lengths × 0.9932) and RPBE (510 eV, lengths × 1.008). Neighbours are an element's atoms up to 1.25 times as far as its nearest. A segregation energy is a form's energy less that of the guest's lowest form in the perfect crystal, so a negative one means that the boundary binds it. Whether the guest would dissolve or precipitate isn't tested.", "known_errors": "In our tests on 14 cases in metals, twice the area moved the lowest segregation energy by 0.04 eV on average (6% of the mean size, and at most 0.20 eV), and the change in the work of separation by 0.05 eV on average (5% of the mean size, and at most 0.39 eV). Harder searches on other potentials found a form over 0.05 eV lower, in the bulk or at the boundary, in none of 40 random cases, and on the faces in 1 of 40.", "lab_check": "This sort missed its lab check, of segregation energies in metals. Differences between guests' enthalpies in one metal were off by 0.43 eV, or 139% of their measured size. The median of three of our higher-energy boundaries stood for a polycrystal. Ours is the lowest site's energy at 0 K, while a measurement is made hot, and averages over many sites.", "clean_boundary": {"method": "r²SCAN", "crystal": "bcc", "sigma": 5, "disorientation_deg": 36.87, "energy_J_m2": 2.285, "excess_volume_A": 0.18, "work_of_separation_J_m2": 4.71, "roomiest_hole_radius_A": 2.09, "roomiest_hole_radius_in_the_bulk_A": 1.76, "repeat_in_coincidence_cells": 1, "found_by": "A search of 1,030 trials on interatomic potentials, ranked by the learned PET-MAD, varied the grains' slide, the boundary's number of atoms and its repeat, at the crystal's composition. r²SCAN relaxed the lowest candidates, and this is the lowest of those that ended soundly, or the simplest that ties with it. Another form lies within 3% of its energy."}, "in_the_perfect_crystal": [{"form": "in place of Mo", "r²SCAN": {"site_without_the_guest": {"neighbours": "14 Mo at a mean 2.91 Å", "Voronoi_volume_A3": 15.6}, "guest_off_that_site_A": 1.08, "guest_to_neighbours_A": {"Mo": [2.16, 2.32, 2.32, 2.33, 2.33]}, "guest_Voronoi_volume_A3": 14.8, "largest_move_of_the_host_A": 0.09, "guest_Bader_charge_e": -0.79}}, {"form": "interstitial", "r²SCAN": {"nearest_site_of_the_clean_cell_A": 1.76, "guest_to_neighbours_A": {"Mo": [2.03, 2.03, 2.03, 2.03]}, "guest_Voronoi_volume_A3": 11.0, "largest_move_of_the_host_A": 0.28, "guest_Bader_charge_e": -0.82, "above_the_lowest_eV": 0.34}}], "at_the_boundary": [{"form": "interstitial, 0.4 Å from the plane", "r²SCAN": {"nearest_site_of_the_clean_cell_A": 1.85, "guest_to_neighbours_A": {"Mo": [2.28, 2.28, 2.29, 2.37, 2.38, 2.51, 2.51]}, "guest_Voronoi_volume_A3": 12.5, "largest_move_of_the_host_A": 0.54, "guest_Bader_charge_e": -0.83, "segregation_energy_eV": -2.46}}, {"form": "in place of Mo, 0.2 Å from the plane", "r²SCAN": {"site_without_the_guest": {"neighbours": "10 Mo at a mean 2.78 Å", "Voronoi_volume_A3": 15.8}, "guest_off_that_site_A": 1.09, "guest_to_neighbours_A": {"Mo": [2.12, 2.25, 2.25, 2.41]}, "guest_Voronoi_volume_A3": 15.4, "largest_move_of_the_host_A": 0.39, "guest_Bader_charge_e": -0.8, "segregation_energy_eV": -2.23}}, {"form": "interstitial, 0.7 Å from the plane", "r²SCAN": {"nearest_site_of_the_clean_cell_A": 1.72, "guest_to_neighbours_A": {"Mo": [2.08, 2.14, 2.14, 2.18]}, "guest_Voronoi_volume_A3": 13.5, "largest_move_of_the_host_A": 0.6, "guest_Bader_charge_e": -0.82, "segregation_energy_eV": -2.12}}, {"form": "interstitial, on the plane", "r²SCAN": {"nearest_site_of_the_clean_cell_A": 1.75, "guest_to_neighbours_A": {"Mo": [2.13, 2.13, 2.17, 2.17]}, "guest_Voronoi_volume_A3": 12.6, "largest_move_of_the_host_A": 0.39, "guest_Bader_charge_e": -0.83, "segregation_energy_eV": -1.95}}, {"form": "interstitial, on the plane", "r²SCAN": {"nearest_site_of_the_clean_cell_A": 1.77, "guest_to_neighbours_A": {"Mo": [2.13, 2.14, 2.15, 2.21, 2.64]}, "guest_Voronoi_volume_A3": 12.6, "largest_move_of_the_host_A": 0.38, "guest_Bader_charge_e": -0.82, "segregation_energy_eV": -1.93}}], "lowest_form": {"segregation_energy_eV": {"r²SCAN": -2.46, "PBEsol": -2.27, "RPBE": -2.15}, "agreement": "The methods agree on the sign. In r²SCAN, PBEsol and RPBE the boundary binds the guest. They span 0.31 eV, or 13% of the largest."}, "cohesion": {"method": "The cell is parted at the weakest cut that was found for the clean boundary (others may be as weak) by 13 Å of vacuum, with a dipole correction, and relaxed. The change in the work of separation is the guest's energy on the faces less that in its lowest form at the boundary (Rice and Wang's measure), so a positive one strengthens it and a negative one embrittles it. This is ideal brittle parting, with no plasticity, and it matters only as far as the guest gathers there. r²SCAN relaxed 4 of the potential's forms on the faces. Places that would also send a loosely bound Mo atom of the face to the perfect crystal aren't counted.", "lab_check": "This sort passed its lab check, of the sign of a guest's effect on cohesion in metals. Most of those measurements are loose, and the size of the change is unchecked.", "doubts": ["Some of these results are doubtful; see the notes after them."], "with_the_guest_in_its_lowest_form_on_or_just_under_either_face": {"form": "added, 1.8 Å beyond the outermost plane of a face", "r²SCAN": {"guest_to_neighbours_A": {"Mo": [2.13, 2.14]}, "largest_move_of_the_host_A": 0.47, "guest_Bader_charge_e": -0.74, "change_in_work_function_eV": 0.13, "segregation_energy_eV": -5.64}, "change_in_work_of_separation_eV_per_guest": {"r²SCAN": -3.18, "PBEsol": -3.3, "RPBE": -3.4}, "at_this_coverage": {"r²SCAN": {"J_m2": -0.51, "percent_of_the_clean_work": -10.9}}, "agreement": "The methods agree on the sign. In r²SCAN, PBEsol and RPBE it lowers the work of separation of the boundary. They span 0.22 eV, or 6% of the largest."}, "with_the_guest_left_where_that_cut_finds_it": "the same form", "notes_on_the_results": {"doubts": ["The host's moves on the faces count from a stored cell, which moves by up to 0.5 Å with no guest."]}}, "structure": {"about": "The lowest form at the boundary, relaxed in r²SCAN, in Å, from the guest outwards. The boundary is normal to z.", "cell": [[9.964, 0.0, 0.0], [0.0, 9.964, 0.0], [-1.984, 1.984, 26.197]], "atoms": "F 0.00 0.00 0.00; Mo 0.43 1.51 -1.66; Mo 0.01 0.00 2.28; Mo -0.42 -1.51 -1.66; Mo -1.97 1.17 0.62; Mo 1.98 -1.18 0.61; Mo -1.29 -2.01 0.76; Mo 1.31 2.01 0.76; Mo 1.53 -0.50 -3.09; Mo -1.52 0.50 -3.10; Mo -3.28 -0.63 -1.38; Mo 3.29 0.62 -1.38; Mo -0.55 3.73 -0.04; Mo 0.56 -3.74 -0.04; Mo -3.13 -0.83 2.10; Mo -1.05 2.92 2.31; Mo 3.15 0.82 2.10; Mo 1.07 -2.93 2.30; Mo -2.50 2.51 -1.60; Mo 2.51 -2.51 -1.60; Mo -1.02 -1.99 3.75; Mo 1.04 1.98 3.75; Mo -1.98 0.98 3.81; Mo 2.00 -0.99 3.80; Mo -2.47 -2.49 -3.07; Mo -4.49 1.26 -0.07; Mo 2.48 2.49 -3.07; Mo 4.50 -1.27 -0.07; Mo -0.49 3.52 -3.05; Mo 0.50 -3.53 -3.05; Mo -1.66 -4.34 -1.36; Mo 1.67 4.34 -1.37; Mo -3.70 -3.08 0.76; Mo 3.72 3.07 0.76; Mo -0.49 -1.50 -4.65; Mo 0.50 1.49 -4.66; Mo -1.80 -4.18 2.06; Mo 1.82 4.17 2.07; Mo -3.97 2.09 2.32; Mo 3.98 -2.09 2.32; Mo -3.46 4.07 0.32; Mo 0.01 0.00 5.36; Mo 3.48 -4.07 0.32; Mo -4.50 1.45 -3.04; Mo 4.51 -1.46 -3.04; Mo -3.48 -0.51 -4.60; Mo 3.49 0.50 -4.60; Mo -2.49 2.49 -4.66; Mo 2.49 -2.49 -4.66; Mo -4.57 -3.56 -1.58; Mo 4.57 3.56 -1.58; Mo -2.99 -0.99 5.32; Mo 3.00 0.99 5.32; Mo -3.92 -2.98 3.77; Mo 3.94 2.98 3.76; Mo -0.99 2.97 5.37; Mo 1.00 -2.98 5.37; Mo -4.97 0.00 3.81; Mo 0.01 4.98 3.81; Mo -3.00 4.00 3.80; Mo 3.01 -4.00 3.80; Mo 1.50 -0.50 -6.21; Mo -1.49 0.50 -6.21; Mo -3.47 4.48 -3.08; Mo 3.48 -4.48 -3.09; Mo 1.50 4.47 -4.60; Mo -1.49 -4.47 -4.61; Mo 1.99 3.98 5.31; Mo -1.98 -3.99 5.32; Mo -3.98 2.00 5.37; Mo 4.00 -2.01 5.38; Mo -2.49 -2.49 -6.20; Mo 0.51 -3.49 -6.19; Mo 2.49 2.49 -6.20; Mo -0.49 3.49 -6.20; Mo -0.99 -1.99 6.90; Mo 1.01 1.99 6.91; Mo -1.98 0.99 6.93; Mo 2.00 -1.00 6.93; Mo 4.50 3.48 -4.64; Mo -4.49 -3.49 -4.65; Mo -4.97 4.98 2.32; Mo -4.48 1.49 -6.19; Mo 4.49 -1.49 -6.20; Mo -0.50 -1.50 -7.77; Mo 0.50 1.49 -7.80; Mo -3.48 4.48 -6.21; Mo 3.49 -4.48 -6.21; Mo -3.48 -0.50 -7.75; Mo 0.02 -0.01 8.52; Mo 3.50 0.50 -7.75; Mo 3.99 2.99 6.91; Mo -3.97 -2.99 6.92; Mo -4.97 -0.01 6.92; Mo 0.01 4.97 6.92; Mo -2.98 3.99 6.92; Mo 3.00 -3.99 6.93; Mo 2.49 -2.48 -7.80; Mo -2.49 2.50 -7.80; Mo -4.97 4.98 5.38; Mo -2.98 -1.00 8.47; Mo 3.00 1.00 8.47; Mo 1.00 -3.00 8.48; Mo -1.00 2.98 8.52; Mo -1.49 -4.48 -7.76; Mo 1.50 -0.50 -9.34; Mo -1.49 0.54 -9.35; Mo 2.00 3.98 8.46; Mo -1.98 -3.99 8.47; Mo -3.98 1.98 8.48; Mo 1.50 -5.48 -7.75; Mo 3.99 -2.00 8.52; Mo 4.49 3.49 -7.76; Mo 2.47 2.49 -9.33; Mo 0.52 -3.49 -9.33; Mo -0.50 3.45 -9.34; Mo -2.51 -2.49 -9.33; Mo 5.48 -3.50 -7.80; Mo -0.99 -1.98 10.04; Mo 0.97 1.98 10.06; Mo -1.94 0.99 10.07; Mo 2.00 -1.00 10.06; Mo 4.48 -1.53 -9.34; Mo 3.50 -4.45 -9.35; Mo 5.50 1.49 -9.32; Mo -0.60 -1.56 -10.82; Mo -4.96 4.97 8.52; Mo 0.65 1.34 -11.01; Mo 0.01 4.95 10.05; Mo -4.97 -0.03 10.05; Mo -2.98 3.98 10.06; Mo 3.99 3.00 10.05; Mo -4.01 -3.00 10.06; Mo 3.04 -3.99 10.07; Mo -3.49 -0.50 -10.79; Mo -3.48 -5.48 -9.34; Mo 3.59 0.57 -10.82; Mo 2.34 -2.34 -11.01; Mo -2.64 2.64 -11.01; Mo 0.16 -0.16 11.73; Mo -1.39 -4.42 -10.82; Mo -2.98 -1.00 11.51; Mo 0.94 -3.10 11.53; Mo 3.06 1.10 11.53; Mo 4.38 3.42 -10.82; Mo -1.14 3.14 11.73; Mo 1.50 -5.48 -10.79; Mo -1.92 -3.89 11.53; Mo 2.00 3.98 11.51; Mo -4.04 1.88 11.53; Mo -1.55 0.74 -12.35; Mo 3.84 -1.85 11.73; Mo -0.44 3.24 -12.35; Mo 5.63 -3.64 -11.01; Mo -2.57 -2.07 -12.74; Mo -1.74 0.93 13.07; Mo 0.76 2.05 13.07; Mo 4.54 -1.74 -12.35; Mo 2.41 2.91 -12.74; Mo 0.58 -3.91 -12.74; Mo 3.43 -4.24 -12.35; Mo -4.82 4.82 11.73; Mo 5.56 1.07 -12.74; Mo -4.22 -2.94 13.07; Mo 3.24 5.91 13.07"}, "run_times": ["relaxations with the learned potential PET-MAD, which propose the guest's sites, 3 runs (128 to 164 atoms): 80 to 261 s each on 16 vCPUs (AMD EPYC).", "r²SCAN relaxation, 3 runs (128 to 129 atoms): 215 to 326 s each on 8 vCPUs (AMD EPYC).", "r²SCAN relaxation, in which at least one calculation stopped for want of memory: 594 s on 8 vCPUs (AMD EPYC).", "r²SCAN relaxation, 19 runs (129 to 165 atoms): 245 to 2,982 s each on 16 vCPUs (AMD EPYC, AMD EPYC 9R45, Intel Xeon, Intel Xeon 6975P-C).", "r²SCAN single point, with a search for lower electronic states, in the DFT code, 4 runs (128 to 164 atoms): 343 to 2,451 s each on 16 vCPUs (AMD EPYC, Intel Xeon).", "PBEsol stresses of the perfect crystal, for its lattice, in the DFT code (1 atoms): 5 s on 16 vCPUs (AMD EPYC).", "PBEsol single point, with a search for lower electronic states, in the DFT code, 5 runs (128 to 165 atoms): 30 to 44 s each on one H200.", "RPBE stresses of the perfect crystal, for its lattice, in the DFT code (1 atoms): 4 s on 16 vCPUs (AMD EPYC).", "RPBE single point, with a search for lower electronic states, in the DFT code, 5 runs (128 to 165 atoms): 18 to 49 s each on one H200.", "r²SCAN relaxation, 3 runs (164 to 165 atoms): 17 to 48 s each on one H200.", "r²SCAN single point, with a search for lower electronic states, in the DFT code, 7 runs (164 to 165 atoms): 52 to 104 s each on one H200.", "r²SCAN single point, with a search for lower electronic states, in the DFT code, 2 runs (165 atoms): 2,817 to 4,087 s each on 32 vCPUs (AMD EPYC 9755, Intel Xeon).", "PBEsol single point, with a search for lower electronic states, in the DFT code (165 atoms): 1,469 s on 32 vCPUs (Intel Xeon).", "RPBE single point, with a search for lower electronic states, in the DFT code (165 atoms): 854 s on 32 vCPUs (AMD EPYC)."]}